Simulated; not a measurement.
{"series": "Pairs of In on a site of Hf with a defect between the sites in monoclinic HfO2, at the charge 0", "what_changes": "the partner", "about": "These values are gathered from the members' own records, and the series may have further members that aren't given here. A pair of members is compared in the methods that have both. The methods disagree on it if two put it in opposite orders, each by more than any stated margin, and it's otherwise too close to tell if one is within that margin. Signs are counted likewise. A percentage is null where the mean size is within the margin. Agreement between methods doesn't show that they're right.", "quantities": [{"quantity": "the relaxation volume, in Å³", "methods_and_checks": ["Plane-wave PAW DFT, from supercells' stresses, with each method on its own lattice. Against measurements, and as a share of their mean size, HSE06 missed the volumes of 12 dopants in Si, Ge, GaAs and diamond by 20% on average, the pressure shifts of 16 levels in Si, Ge, GaAs and InP by 19%, and the traceless dipoles of 6 defects in Si and diamond by 26%, with every clear sign right. Most of those levels' shifts are largely the band's own. No other host was checked, and so no oxide or nitride."], "members": [{"member": "an interstitial Cu", "HSE06": 8.5, "DD-r²SCAN": 8.2, "r²SCAN": 8.4}, {"member": "an interstitial H", "HSE06": 4.0, "DD-r²SCAN": 3.7, "r²SCAN": 4.1, "HSEsol": 3.8}, {"member": "an interstitial Li", "HSE06": 5.1, "DD-r²SCAN": 5.4, "r²SCAN": 5.8, "HSEsol": 5.7}], "agreement": {"margin": 0.7, "all methods": {"on_each_member's_sign": {"agree": 3, "disagree": 0}, "on_each_pair's_order": {"agree": 3, "disagree": 0}}, "DD-r²SCAN against HSE06": {"on_each_member's_sign": {"agree": 3, "disagree": 0}, "on_each_pair's_order": {"agree": 3, "disagree": 0}, "mean_difference": -0.1, "mean_absolute_difference_as_percent_of_the_mean_size": 5.1, "mean_absolute_difference_in_changes_between_members_as_percent_of_their_mean_size": 13.3}, "r²SCAN against HSE06": {"on_each_member's_sign": {"agree": 3, "disagree": 0}, "on_each_pair's_order": {"agree": 3, "disagree": 0}, "mean_difference": 0.233, "mean_absolute_difference_as_percent_of_the_mean_size": 5.1, "mean_absolute_difference_in_changes_between_members_as_percent_of_their_mean_size": 17.8}, "HSEsol against HSE06": {"on_each_member's_sign": {"agree": 2, "disagree": 0}, "on_each_pair's_order": {"agree": 1, "disagree": 0}, "mean_difference": 0.2, "mean_absolute_difference_as_percent_of_the_mean_size": 8.8, "mean_absolute_difference_in_changes_between_members_as_percent_of_their_mean_size": 72.7}}}]}